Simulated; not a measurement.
{"formula": "Zr3Ag2", "space_group": "I4/mmm", "property": "plasma frequency and Fermi velocity", "method": {"name": "r²SCAN", "program": "The DFT code and BoltzTraP2 26.3.1", "known_error": "In our tests on 28 metals, its plasma frequencies missed the measured ones by 13% in the median and were mostly too high, most of all in the magnets Fe and FeSn, at 1.7 and 2.6 times the measured."}, "notes": ["BoltzTraP2 interpolated the bands from 525 irreducible k-points. The sums over the Fermi surface are at 300 K, without spin–orbit coupling. The plasma frequency is Drude's, unscreened. All electrons are taken to have one mean free path λ, which isn't calculated. Correlations that make electrons heavier are left out."], "structure": {"cell": {"a": 3.435, "c": 17.472}, "sites": [["Zr", "2a", 0, 0, 0], ["Zr", "4e", 0, 0, 0.3877], ["Ag", "4e", 0, 0, 0.2069]], "relaxed_in": "r²SCAN", "starting_structure": "a guess, made by putting other elements into a known structure and scaling its cell"}, "values": {"plasma_frequency_eV": 4.11, "rms_fermi_velocity_1e5_m_per_s": 3.91, "resistivity_times_mean_free_path_1e-16_ohm_m2": 11.9, "lowest_plasma_frequency_eV": 2.7, "highest_plasma_frequency_eV": 4.66, "resistivity_times_mean_free_path_along_best_axis_1e-16_ohm_m2": 9.17, "resistivity_times_mean_free_path_along_worst_axis_1e-16_ohm_m2": 28.6}, "ground_state": {"method": "r²SCAN", "program": "dft", "energy_above_hull_meV_per_atom": 44, "magnetic_order": "none"}, "notes_on_the_results": {"notes": ["The plasma frequency is 4.66 eV in the ab plane and 2.70 along c, with a root mean square of 4.11. On their own k-mesh, these sums have 0.87 states per eV and atom at the Fermi level.", "The resistivity times λ is 9.17 × 10⁻¹⁶ Ω m² in the ab plane and 28.6 along c, with a harmonic mean of 11.9."]}, "run_times": {"this_property": ["r²SCAN single point with band energies, 4 runs (5 atoms, 512 k-points): from 11 s (bands at 87 k-points) to 21 s (bands at 320 k-points) on 4 vCPUs (AMD EPYC), summing to 67 s.", "r²SCAN single point with band energies (5 atoms, 512 k-points, bands at 525 k-points): 8 s on 16 vCPUs (AMD EPYC).", "BoltzTraP2, band interpolation and Boltzmann transport, 3 runs (5 atoms, 4 bands): from 3 s (87 irreducible k-points) to 4 s (525 irreducible k-points) on 4 vCPUs (AMD EPYC), summing to 10 s.", "Together these used 7.3 vCPU-minutes."]}}